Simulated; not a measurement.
{"formula": "Ti2Nb2Ir", "space_group": "I4/mmm", "property": "orbital make-up of the electronic states", "method": {"name": "r²SCAN, with Löwdin's projections of the states", "program": "our DFT code", "known_error": "In our tests on 61 crystals, our DFT code and VASP agreed within 0.05 eV on a centre and 1 point on a share nine times in ten, but another choice of orbitals often changes a share by 10 to 60% of itself, and typically moves a centre by 0.1 eV, or by 0.3 for an early metal's d and 0.7 for a metal's p."}, "notes": ["Our DFT code projects the states on free atoms' orbitals, made orthogonal by Löwdin's method, and our own script averages over energy, so counts and shares are approximate.", "A shell's centre is the mean energy of the middle 80% of its filled states, over all its element's atoms, and its marks are the means around their 10% and 90% points. Its count includes its share of the bonds, so a formally empty shell has one too.", "Energies are from the Fermi level, and states are counted down to −12 eV, or −17 for Ti 3d and Nb 4d. A shell may have gaps between its marks, so its centre is a mean and needn't be a level. Weight in a distant band can pull a mark far out, and the centre too.", "Densities of states are of both spins, and are converged to about 5%, except beside narrow peaks and in dips. Those at the Fermi level are averaged over about 0.1 eV, so beside a steep edge they take in its tail.", "The rest of the states lies in shells that aren't named, such as most elements' outer s, or in no orbital, as between the atoms. Most metals' empty p shells aren't projected on, so their neighbours' counts and shares take in part of that weight.", "These states are calculated without spin–orbit coupling, which would split Ir 5d."], "values": {"filled_shells": {"Ti 3d": {"electrons_per_atom": 2.8, "centre_eV": -1.87, "lower_mark_eV": -4.3, "upper_mark_eV": -0.3}, "Nb 4d": {"electrons_per_atom": 4.4, "centre_eV": -1.7, "lower_mark_eV": -3.4, "upper_mark_eV": -0.4}, "Ir 5d": {"electrons_per_atom": 8.0, "centre_eV": -3.48, "lower_mark_eV": -4.7, "upper_mark_eV": -1.8}}, "states_at_the_fermi_level_per_eV_per_atom": 0.8, "mean_states_per_eV_per_atom_in_ranges_from_the_fermi_level": {"−1.5 to 0 eV": 1.14, "−0.3 to 0 eV": 0.94, "0 to 0.3 eV": 0.82, "0 to 1.5 eV": 0.93}, "shares_at_the_fermi_level_percent": {"Nb 4d": 41, "Ti 3d": 36, "Ir 5d": 8, "the rest": 15}, "states_at_the_fermi_level_per_eV_per_atom_of_its_element": {"Ti 3d": 0.72, "Nb 4d": 0.82, "Ir 5d": 0.3}}, "structure": {"cell": {"a": 3.158, "c": 16.338}, "sites": [["Ti", "4e", 0, 0, 0.4048], ["Nb", "4e", 0, 0, 0.1993], ["Ir", "2a", 0, 0, 0]], "relaxed_in": "r²SCAN", "starting_structure": "a guess, made by putting other elements into a known structure and scaling its cell"}, "ground_state": {"method": "r²SCAN", "program": "our DFT code", "energy_above_hull_meV_per_atom": 47, "magnetic_order": "none"}, "notes_on_the_results": {"notes": ["Within 1.5 eV of the Fermi level the density of states, per eV and atom and averaged over about 0.1 eV, is highest (1.95) at +1.35 eV. Within 1.5 eV of the Fermi level it is lowest (0.45) at +0.70 eV."]}, "run_times": {"this_property": ["Our DFT code, r²SCAN single point with density of states (5 atoms, 11×11×11 k-mesh, 21×21×21 k-mesh for the density of states): 16 s on 16 vCPUs (AMD EPYC)."]}}